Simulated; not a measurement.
{"formula": "FrV2SbO8", "space_group": "P-3", "property": "effective masses", "method": {"name": "r²SCAN without spin–orbit coupling or phonons, as the bare bands' conductivity masses, averaged over each edge's carriers at 300 K", "program": "The DFT code and BoltzTraP2 26.3.1"}, "notes": ["A carrier's mass is the harmonic mean over directions.", "The distance to the next band is the least at one k-point, among the states within 0.1 eV of the edge.", "Spin–orbit coupling on its heavy atoms can change the masses markedly.", "Coordinates of k are in the reciprocal axes of the conventional cell.", "The remaining notes are on the crystal's structure and ground state.", "Nearly all the compounds of Fr from which the hull is built are copies of like elements' compounds, so a missing competing phase is likelier than usual.", "In our tests on thirteen oxides of pentavalent V, the gap in r²SCAN was from 13% narrower than the measured one to 30% wider, and more often wider."], "caution": "Some of these results are doubtful; see the notes after them.", "structure": {"cell": {"a": 5.362, "c": 8.655}, "sites": [["Fr", "1a", 0, 0, 0], ["V", "2d", "1/3", "2/3", 0.306], ["Sb", "1b", 0, 0, 0.5], ["O", "2d", "1/3", "2/3", 0.1195], ["O", "6g", 0.069, 0.3242, 0.3658]], "relaxed_in": "r²SCAN", "starting_structure": "a guess, made by putting other elements into another crystal's structure, with its cell estimated from like compounds, by learned potentials and a fit to DFT's volumes"}, "values": {"electron_mass_mₑ": 3.6, "electron_masses_by_direction_mₑ": {"in the ab plane": 2.5, "along c": 39}, "electron_density_of_states_mass_mₑ": 6.1, "effective_density_of_conduction_states_at_300_K_per_cm3": 3.8e+20, "conduction_bottom_at": "near k = (0.67, −0.33, 0.35)", "distance_to_the_next_conduction_band_eV": 0.55, "hole_mass_mₑ": 8.7, "hole_masses_by_direction_mₑ": {"in the ab plane": 9.7, "along c": 7.2}, "hole_density_of_states_mass_mₑ": 18, "effective_density_of_valence_states_at_300_K_per_cm3": 1.9e+21, "valence_top_at": "A", "distance_to_the_next_valence_band_eV": 0.0}, "ground_state": {"method": "r²SCAN", "program": "dft", "energy_above_hull_meV_per_atom": 0, "magnetic_order": "none"}, "notes_on_the_results": {"notes": ["Two bands meet at the valence top, to within 5 meV."], "on_the_method": {"known_error": "We have no test on bands as narrow as its electrons' and holes', whose masses depend strongly on the functional, and whose real carriers often hop as small polarons."}}, "run_times": {"this_property": ["r²SCAN single point with band energies, 3 runs (12 atoms, 48 k-points): from 20 s (bands at 1 k-point) to 31 s (bands at 77 k-points) on 4 vCPUs (Intel Xeon), summing to 81 s.", "r²SCAN single point with band energies, 3 runs (12 atoms, 48 k-points): from 20 s (bands at 292 k-points) to 33 s (bands at 320 k-points) on 16 vCPUs (Intel Xeon), summing to 77 s.", "BoltzTraP2, band interpolation and Boltzmann transport (12 atoms, 6 bands, 381 irreducible k-points): 6 s on 4 vCPUs (AMD EPYC).", "Together these used 26 vCPU-minutes."]}}